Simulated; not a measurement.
{"formula": "La2AgSi", "space_group": "Amm2", "property": "magnetic ground state among collinear orders", "method": {"name": "r²SCAN", "program": "dft", "known_error": "On metals with no moment on V to Ni or in an f shell in our tests, it told rightly whether a magnet has a net moment or is an antiferromagnet in 4 of 7, gave moments to 7 of 18 that have no magnetic order, and made weak magnets' moments several times too large. Its competing phases and elements may have used any of our builds. Put on one zero, their energies agreed within 0.13 meV per atom in nine of ten, but about one magnetic run in fifty ended in another state."}, "notes": ["The moments are spins alone, and a site's is that within a sphere whose radius is about 0.4 of its atom's shortest bond.", "A label such as La1 counts that element's sites, in the structure's order.", "The polarisation is averaged over about 0.1 eV."], "caution": "Some of these results are doubtful; see the notes after them.", "values": {"magnetic_order": "ferromagnetic", "kind_of_order_is_decided_in_this_method": true, "net_moment_μB_per_formula_unit": 0.77, "magnetisation_T": 0.08, "site_moments_μB": {"La1": 0.12, "La2": 0.15}, "spin_polarisation_at_fermi_level_percent": 50, "list_of_orders": [{"order": "parallel spins", "energy_meV_per_magnetic_atom": 0}, {"order": "no moments", "energy_meV_per_magnetic_atom": 15.7}]}, "structure": {"cell": {"a": 4.442, "b": 4.34, "c": 11.519}, "sites": [["La", "2a", 0, 0, 0], ["La", "2b", 0.5, 0, 0.2819], ["Ag", "2a", 0, 0, 0.706], ["Si", "2b", 0.5, 0, 0.5657]], "relaxed_in": "r²SCAN", "starting_structure": "a guess, made by putting other elements into a known structure and scaling its cell"}, "ground_state": {"method": "r²SCAN", "program": "dft", "energy_above_hull_meV_per_atom": 50}, "notes_on_the_results": {"notes": ["By their coarse meshes of k-points, the list's energies can be several meV off.", "DFT often gives a metal weak moments that the real one lacks, so this one's may not be real.", "This is the lowest state found from eight collinear starts. The list's distances and energies, per La, are from rougher runs with fewer k-points, on the structure relaxed from parallel spins. With the two compared states relaxed and with the full k-points, the best other state lies 10.0 meV per La higher."]}}